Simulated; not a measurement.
{"formula": "Al2AsS4", "space_group": "P4/nnc", "property": "Bader charges", "method": {"name": "r²SCAN, with Bader's analysis of the density", "program": "our DFT code", "known_error": "In our tests on over 100 crystals, our DFT code's and VASP's mean charges of an element differed by 0.01 e in the median, and by about 0.3 e at most, in perchlorates, where our DFT code's match a calculation with all the electrons."}, "notes": ["A Bader charge is not an oxidation state: in a salt it's usually smaller, and in an alloy it also counts how the atoms share the space.", "Our own script averages the atoms' charges, and gives any maximum of the density on a bond between two like atoms of a non-metal or metalloid to those atoms.", "The remaining notes are on the crystal's structure and ground state.", "The gap in r²SCAN is typically 20 to 30% too narrow, by our tests."], "values": {"mean_charges_e": {"Al": 2.34, "As": 0.69, "S": -1.34}, "mean_basin_volumes_Å3": {"Al": 5.2, "As": 20.8, "S": 30.6}}, "structure": {"origin_choice": 2, "cell": {"a": 7.236, "c": 11.973}, "sites": [["Al", "4c", 0.25, 0.75, 0.75], ["Al", "4d", 0.25, 0.75, 0], ["As", "4e", 0.25, 0.25, 0.1377], ["S", "16k", 0.0756, 0.5923, 0.6261]], "relaxed_in": "r²SCAN", "starting_structure": "a guess, made by putting other elements into another crystal's structure, and relaxing or resizing it with learned potentials"}, "ground_state": {"method": "r²SCAN", "program": "our DFT code", "energy_above_hull_meV_per_atom": 61, "magnetic_order": "none"}, "notes_on_the_results": {"notes": ["The basins leave out 2% of the cell, where the density is under 0.001 electrons per bohr³."]}, "run_times": {"this_property": ["Our DFT code, r²SCAN single point with Bader charges (28 atoms, 64 k-points): 56 s on 4 vCPUs (AMD EPYC)."]}}